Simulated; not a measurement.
{"material": "Fm-3m CaF₂(110) on Pmc2₁ InGaN₂(100) [wurtzite (11-20)]", "family": "junctions of semiconductors and insulators", "design": {"substrate": "InGaN2", "film": "CaF2", "fit": 1}, "method": "One abrupt interface between two stoichiometric slabs in vacuum, at 0 K, with the film strained to the substrate. Indices are on the axes of each space group's standard setting. Each crystal was relaxed beforehand in r²SCAN+rVV10 in VASP. The learned potential PET-MAD ranked its faces and endings, and with D3 chose the arrangement, and but for magnetic metals and some other magnets set the film's thinning and inner displacements and each slab's far face, which DFT holds as they are. r²SCAN+rVV10 in our DFT code (PAW, 480 eV, dipole correction) relaxed up to 6 Å on each side of the interface, and the same atoms of each slab alone, for up to three pairs of endings. The values are those of the pair with the highest work of separation less the cost of its two cuts, which is the potential's less what the bare slabs gain in DFT. Band edges are those of the unstrained bulk crystals in HSE06, plus any spin–orbit shift from r²SCAN in VASP, lined up by the atoms' potentials in each slab's middle, and followed to the interface along any field there.", "check_against_measurements": {"summary": "The valence offsets were compared with published measurements on 103 pairs, whatever face was measured, and the conduction offsets on 40, many of them derived from measured gaps. They were 0.91 and 0.93 eV off (root mean square). Half of the valence offsets were within 0.38 eV, but 19 missed by over 1 eV, and the worst by 3.9 eV. Sorted afterwards, those with a face that is said to be made neutral by a partly filled plane, or with a warning of a field, did no better than predicting no change, and those with a gap of over 6 eV were about 1.2 eV off. The work and the dipole are unchecked. About a fifth of the library was added after this comparison: most of its magnets, ordered alloys and semimetals, every crystal of over 24 atoms, and those with Pr, Nd or a noble gas.", "properties": {"valence offset": {"bar": "missed, with a mean error in a change of 0.92 eV, against a bar of 0.35 and 1.76 for predicting no change", "least_change_taken_as_resolved": "0.95 eV"}, "conduction offset": {"bar": "missed, with a mean error in a change of 0.70 eV, against a bar of 0.35 and 1.42 for predicting no change", "least_change_taken_as_resolved": "0.95 eV"}}}, "known_limit": "Our DFT code often warns that a k-mesh, which is shifted off Γ, lacks the crystal's symmetry. For 107 bulk crystals with that warning, the HSE06 gaps were within 0.1 eV of VASP's. Its effect on the slabs is untested.", "warnings": ["Under this face, InGaN₂'s ordered cell has planes with unlike shares of In and Ga, where a random alloy's are alike. So its bare levels and the values belong to this ordering and ending, and needn't be the alloy's.", "InGaN₂ is a small ordered cell, which stands for a crystal whose mixed atoms are usually disordered. Its gap and band edges may differ from a random one's by a few tenths of an eV.", "Nothing tests how far the two crystals would react in time, or whether this interface could be grown. Other faces, endings or oxygen contents can give very different values."], "caution": "Some of these results are doubtful; see the notes after them.", "substrate": {"formula": "InGaN2", "space_group": "Pmc2_1", "lattice_lengths_A": [3.341, 5.848, 5.45], "face": "(100)", "cells_in_the_ending": 1, "outer_planes_before_relaxing": "Ga₂N₂, In₂N₂ at 1.7 Å", "on_the_relaxed_bare_face": "each element's outermost atom lies at a depth of 0.0 Å for N, 0.3 Å for Ga and 1.6 Å for In", "hse06_gap_eV": 1.59, "r2scan_rvv10_gap_without_spin_orbit_coupling_eV": 0.82, "spin_orbit_coupling_included": true, "bare_ionisation_energy_eV": 6.71, "bare_electron_affinity_eV": 5.12}, "film": {"formula": "CaF2", "space_group": "Fm-3m", "lattice_lengths_A": [5.427, 5.427, 5.427], "face": "(110)", "cells_in_the_ending": 1, "outer_planes_before_relaxing": "CaF₂, CaF₂ at 1.9 Å", "on_the_relaxed_bare_face": "each element's outermost atom lies at a depth of 0.0 Å for F and 0.2 Å for Ca", "note": "The lattice lengths are the unstrained crystal's, and the bare levels the strained film's.", "hse06_gap_eV": 9.49, "r2scan_rvv10_gap_without_spin_orbit_coupling_eV": 7.94, "spin_orbit_coupling_included": false, "bare_ionisation_energy_eV": 8.76, "bare_electron_affinity_eV": -0.74}, "fit": "3 cells of CaF₂(110) on 2 of InGaN₂(100), with [001] along [001], in 63.7 Å² and 202 atoms; the film is strained by +1.6% and +0.4% in the plane and −1.0% along its normal", "values": {"valence_offset_eV": -4.56, "conduction_offset_eV": 3.34, "work_of_separation_J_per_m2": 0.86, "shortest_distance_across_A": 1.93, "interface_dipole_eV": -2.51, "alignment": "straddling (type I), with the lower conduction edge in InGaN₂ and the higher valence edge in InGaN₂"}, "standard_errors": {}, "definitions": {"valence_offset_eV": "The film's valence edge less the substrate's.", "conduction_offset_eV": "The film's conduction edge less the substrate's.", "work_of_separation_J_per_m2": "The energy to part the interface into two relaxed slabs, with the film still strained.", "shortest_distance_across_A": "The shortest distance between an atom of the substrate and one of the film.", "interface_dipole_eV": "How far joining raises the film's levels against the substrate's, from where a common vacuum level puts them."}, "search": ["the learned potential PET-MAD, with D3's dispersion, relaxed 32 placings of 2 pairs of endings, and has a work of separation of 0.92 J/m² for this one", "InGaN₂ ends, before relaxing and in one cell of its face, in Ga₂N₂, In₂N₂ at 1.7 Å", "CaF₂ ends, before relaxing and in one cell of its face, in CaF₂, CaF₂ at 1.9 Å", "InGaN₂'s indices are on its ordered cell's axes, and its (100) is the (11-20) face of its parent wurtzite"], "other_endings": ["in the same DFT with InGaN₂ ending in In₂N₂, Ga₂N₂ at 1.7 Å, which ranks 0.12 J/m² behind: valence offset −4.31 eV, conduction offset +3.59 eV, dipole −1.09 eV and work of separation 0.73 J/m², with a bare ionisation energy of 5.53 eV for InGaN₂ and F–In nearest across (its joined cell's furthest atom, of F, moved 1.13 Å)"], "bonding": "shortest distance across 1.93 Å (F–Ga, the film's atom first); contacts within 1.17 times their covalent radii and 0.7 Å of both atoms' shortest: F–Ga 4.7 per nm² at 1.93–1.99 Å, Ca–N 6.3 per nm² at 2.39–2.60 Å", "structure": {"cell_A": [[5.45, 0.0, 0.0], [0.0, 11.697, 0.0], [0.0, 0.0, 56.0]], "symbols": "In In N N Ga Ga N N In In N N Ga Ga N N In In N N Ga Ga N N In In N N Ga Ga N N In In N N Ga Ga N N In In N N Ga Ga N N In In N N Ga Ga N N In In N N Ga Ga N N In In N N Ga Ga N N In In N N Ga Ga N N In In N N Ga Ga N N In In N N Ga Ga N N In In N N Ga Ga N N In In N N Ga Ga N N Ca F F Ca F F Ca F F Ca F F Ca F F Ca F F Ca F F Ca F F Ca F F Ca F F Ca F F Ca F F Ca F F Ca F F Ca F F Ca F F Ca F F Ca F F Ca F F Ca F F Ca F F Ca F F Ca F F Ca F F Ca F F Ca F F Ca F F Ca F F Ca F F Ca F F", "substrate_atoms": 112, "positions_from_the_learned_potential_A": [[0.11, 4.96, 7.66], [2.84, 0.89, 7.66], [2.16, 4.76, 7.55], [4.89, 1.09, 7.55], [2.73, 3.87, 9.17], [0.0, 1.98, 9.17], [4.67, 3.75, 9.16], [1.95, 2.1, 9.16], [0.0, 4.83, 10.87], [2.73, 1.01, 10.87], [2.18, 4.77, 10.87], [4.9, 1.08, 10.87], [2.73, 3.86, 12.53], [0.01, 1.99, 12.53], [4.68, 3.76, 12.53], [1.95, 2.09, 12.53], [0.0, 4.84, 14.2], [2.73, 1.01, 14.2], [2.17, 4.77, 14.2], [4.9, 1.08, 14.2], [2.73, 3.86, 15.87], [0.01, 1.99, 15.87], [4.68, 3.76, 15.87], [1.95, 2.09, 15.87], [0.0, 4.84, 17.54], [2.73, 1.01, 17.54], [2.17, 4.77, 17.54], [4.9, 1.08, 17.54], [2.73, 3.86, 19.21], [0.01, 1.99, 19.21], [4.68, 3.76, 19.21], [1.95, 2.09, 19.21], [0.0, 4.84, 20.88], [2.73, 1.01, 20.88], [2.17, 4.77, 20.88], [4.9, 1.08, 20.88], [2.73, 3.86, 22.55], [0.01, 1.99, 22.55], [4.68, 3.76, 22.55], [1.95, 2.09, 22.55], [0.0, 4.84, 24.23], [2.73, 1.01, 24.23], [2.17, 4.77, 24.23], [4.9, 1.08, 24.23], [2.73, 3.84, 25.84], [0.01, 2.0, 25.9], [4.68, 3.78, 25.92], [1.96, 2.06, 25.93], [5.4, 4.85, 27.7], [2.71, 1.0, 27.69], [2.11, 4.81, 27.42], [4.89, 1.08, 27.56], [2.7, 3.8, 28.91], [0.09, 2.1, 29.09], [4.55, 3.69, 29.28], [1.95, 2.12, 29.35], [0.11, 10.81, 7.66], [2.84, 6.74, 7.66], [2.16, 10.61, 7.55], [4.89, 6.93, 7.55], [2.73, 9.72, 9.17], [0.0, 7.83, 9.17], [4.67, 9.6, 9.16], [1.95, 7.94, 9.16], [0.0, 10.68, 10.87], [2.73, 6.86, 10.87], [2.18, 10.62, 10.87], [4.9, 6.93, 10.87], [2.73, 9.71, 12.53], [0.01, 7.84, 12.53], [4.68, 9.61, 12.53], [1.95, 7.93, 12.53], [0.0, 10.69, 14.2], [2.73, 6.86, 14.2], [2.17, 10.62, 14.2], [4.9, 6.93, 14.2], [2.73, 9.71, 15.87], [0.01, 7.84, 15.87], [4.68, 9.61, 15.87], [1.95, 7.93, 15.87], [0.0, 10.69, 17.54], [2.73, 6.86, 17.54], [2.17, 10.62, 17.54], [4.9, 6.93, 17.54], [2.73, 9.71, 19.21], [0.01, 7.84, 19.21], [4.68, 9.61, 19.21], [1.95, 7.93, 19.21], [0.0, 10.69, 20.88], [2.73, 6.86, 20.88], [2.17, 10.62, 20.88], [4.9, 6.93, 20.88], [2.73, 9.71, 22.55], [0.01, 7.84, 22.55], [4.68, 9.61, 22.55], [1.95, 7.93, 22.55], [0.0, 10.69, 24.23], [2.73, 6.86, 24.23], [2.17, 10.62, 24.23], [4.9, 6.93, 24.23], [2.74, 9.71, 25.84], [0.01, 7.83, 25.9], [4.68, 9.61, 25.9], [1.95, 7.93, 25.89], [5.44, 10.71, 27.63], [2.72, 6.85, 27.59], [2.14, 10.63, 27.42], [4.9, 6.94, 27.6], [2.73, 9.56, 28.91], [0.11, 8.03, 29.13], [4.6, 9.67, 29.27], [1.99, 7.87, 29.29], [0.54, 4.77, 48.26], [1.83, 2.83, 48.44], [4.71, 2.82, 48.45], [3.27, 2.83, 46.61], [4.61, 4.78, 46.51], [1.92, 4.78, 46.51], [0.55, 4.78, 44.61], [1.9, 2.83, 44.64], [4.64, 2.83, 44.64], [3.27, 2.83, 42.73], [4.62, 4.78, 42.73], [1.92, 4.78, 42.73], [0.54, 4.78, 40.83], [1.9, 2.83, 40.83], [4.64, 2.83, 40.83], [3.27, 2.83, 38.93], [4.62, 4.78, 38.93], [1.92, 4.78, 38.93], [0.54, 4.78, 37.03], [1.9, 2.83, 37.03], [4.64, 2.83, 37.03], [3.26, 2.83, 35.15], [4.56, 4.76, 35.17], [1.86, 4.77, 35.14], [0.38, 4.8, 33.28], [1.85, 3.01, 33.12], [4.69, 2.72, 33.31], [3.35, 2.76, 31.44], [4.06, 4.8, 31.98], [2.04, 4.83, 30.44], [0.54, 8.67, 48.26], [1.83, 6.73, 48.44], [4.71, 6.72, 48.45], [3.27, 6.73, 46.61], [4.61, 8.68, 46.51], [1.92, 8.67, 46.51], [0.55, 8.68, 44.61], [1.9, 6.73, 44.64], [4.64, 6.73, 44.64], [3.27, 6.73, 42.73], [4.62, 8.68, 42.73], [1.92, 8.68, 42.73], [0.54, 8.68, 40.83], [1.9, 6.73, 40.83], [4.64, 6.73, 40.83], [3.27, 6.73, 38.93], [4.62, 8.68, 38.93], [1.92, 8.68, 38.93], [0.54, 8.68, 37.03], [1.9, 6.73, 37.03], [4.64, 6.73, 37.03], [3.25, 6.72, 35.16], [4.67, 8.78, 35.09], [1.94, 8.74, 35.04], [0.64, 8.47, 33.17], [1.84, 6.55, 33.15], [4.63, 6.81, 33.4], [3.12, 6.74, 31.32], [5.23, 7.46, 30.97], [1.98, 10.74, 30.22], [0.54, 0.88, 48.26], [1.83, 10.62, 48.44], [4.71, 10.62, 48.45], [3.27, 10.62, 46.61], [4.61, 0.88, 46.51], [1.92, 0.88, 46.51], [0.55, 0.88, 44.61], [1.9, 10.63, 44.64], [4.64, 10.63, 44.64], [3.27, 10.63, 42.73], [4.62, 0.88, 42.73], [1.92, 0.88, 42.73], [0.54, 0.88, 40.83], [1.9, 10.63, 40.83], [4.64, 10.63, 40.83], [3.27, 10.63, 38.93], [4.62, 0.88, 38.93], [1.92, 0.88, 38.93], [0.54, 0.88, 37.03], [1.9, 10.63, 37.03], [4.64, 10.63, 37.03], [3.34, 10.63, 35.2], [4.68, 0.79, 35.08], [1.94, 0.84, 35.1], [0.68, 1.03, 33.2], [2.83, 8.96, 32.3], [5.37, 10.6, 32.99], [3.89, 10.75, 31.3], [4.98, 1.14, 30.89], [2.81, 0.58, 32.53]], "relaxed_positions_A": [[0.11, 4.96, 7.66], [2.84, 0.89, 7.66], [2.16, 4.76, 7.55], [4.89, 1.09, 7.55], [2.73, 3.87, 9.17], [0.0, 1.98, 9.17], [4.67, 3.75, 9.16], [1.95, 2.1, 9.16], [0.0, 4.83, 10.87], [2.73, 1.01, 10.87], [2.18, 4.77, 10.87], [4.9, 1.08, 10.87], [2.73, 3.86, 12.53], [0.01, 1.99, 12.53], [4.68, 3.76, 12.53], [1.95, 2.09, 12.53], [0.0, 4.84, 14.2], [2.73, 1.01, 14.2], [2.17, 4.77, 14.2], [4.9, 1.08, 14.2], [2.73, 3.86, 15.87], [0.01, 1.99, 15.87], [4.68, 3.76, 15.87], [1.95, 2.09, 15.87], [0.0, 4.84, 17.54], [2.73, 1.01, 17.54], [2.17, 4.77, 17.54], [4.9, 1.08, 17.54], [2.73, 3.86, 19.21], [0.01, 1.99, 19.21], [4.68, 3.76, 19.21], [1.95, 2.09, 19.21], [0.0, 4.84, 20.88], [2.73, 1.01, 20.88], [2.17, 4.77, 20.88], [4.9, 1.08, 20.88], [2.73, 3.86, 22.55], [0.01, 1.99, 22.55], [4.68, 3.76, 22.55], [1.95, 2.09, 22.55], [0.0, 4.84, 24.23], [2.73, 1.01, 24.23], [2.17, 4.77, 24.23], [4.9, 1.08, 24.23], [2.73, 3.84, 25.83], [0.01, 2.0, 25.89], [4.68, 3.78, 25.93], [1.96, 2.06, 25.94], [5.4, 4.85, 27.68], [2.72, 0.99, 27.69], [2.11, 4.81, 27.42], [4.9, 1.07, 27.56], [2.71, 3.79, 28.88], [0.11, 2.12, 29.06], [4.56, 3.7, 29.29], [1.96, 2.11, 29.36], [0.11, 10.81, 7.66], [2.84, 6.74, 7.66], [2.16, 10.61, 7.55], [4.89, 6.93, 7.55], [2.73, 9.72, 9.17], [0.0, 7.83, 9.17], [4.67, 9.6, 9.16], [1.95, 7.94, 9.16], [0.0, 10.68, 10.87], [2.73, 6.86, 10.87], [2.18, 10.62, 10.87], [4.9, 6.93, 10.87], [2.73, 9.71, 12.53], [0.01, 7.84, 12.53], [4.68, 9.61, 12.53], [1.95, 7.93, 12.53], [0.0, 10.69, 14.2], [2.73, 6.86, 14.2], [2.17, 10.62, 14.2], [4.9, 6.93, 14.2], [2.73, 9.71, 15.87], [0.01, 7.84, 15.87], [4.68, 9.61, 15.87], [1.95, 7.93, 15.87], [0.0, 10.69, 17.54], [2.73, 6.86, 17.54], [2.17, 10.62, 17.54], [4.9, 6.93, 17.54], [2.73, 9.71, 19.21], [0.01, 7.84, 19.21], [4.68, 9.61, 19.21], [1.95, 7.93, 19.21], [0.0, 10.69, 20.88], [2.73, 6.86, 20.88], [2.17, 10.62, 20.88], [4.9, 6.93, 20.88], [2.73, 9.71, 22.55], [0.01, 7.84, 22.55], [4.68, 9.61, 22.55], [1.95, 7.93, 22.55], [0.0, 10.69, 24.23], [2.73, 6.86, 24.23], [2.17, 10.62, 24.23], [4.9, 6.93, 24.23], [2.74, 9.7, 25.83], [0.01, 7.84, 25.89], [4.68, 9.61, 25.91], [1.96, 7.93, 25.9], [5.44, 10.7, 27.62], [2.72, 6.85, 27.58], [2.15, 10.63, 27.44], [4.9, 6.94, 27.61], [2.74, 9.56, 28.91], [0.13, 8.03, 29.11], [4.61, 9.66, 29.28], [2.0, 7.87, 29.3], [0.54, 4.8, 48.19], [1.82, 2.85, 48.37], [4.71, 2.85, 48.38], [3.27, 2.85, 46.54], [4.61, 4.8, 46.44], [1.92, 4.8, 46.44], [0.54, 4.8, 44.54], [1.9, 2.85, 44.58], [4.64, 2.85, 44.58], [3.27, 2.85, 42.67], [4.62, 4.8, 42.66], [1.91, 4.8, 42.67], [0.54, 4.8, 40.76], [1.9, 2.85, 40.76], [4.64, 2.85, 40.77], [3.27, 2.85, 38.86], [4.62, 4.8, 38.86], [1.91, 4.8, 38.86], [0.54, 4.8, 36.96], [1.9, 2.85, 36.96], [4.64, 2.85, 36.96], [3.27, 2.84, 35.07], [4.58, 4.76, 35.12], [1.88, 4.78, 35.09], [0.44, 4.8, 33.23], [1.91, 2.97, 33.08], [4.74, 2.73, 33.28], [3.42, 2.82, 31.39], [4.08, 4.85, 32.0], [2.05, 4.8, 30.47], [0.54, 8.7, 48.19], [1.82, 6.75, 48.37], [4.71, 6.75, 48.38], [3.27, 6.75, 46.54], [4.61, 8.7, 46.44], [1.92, 8.7, 46.44], [0.54, 8.7, 44.54], [1.9, 6.75, 44.58], [4.64, 6.75, 44.58], [3.27, 6.75, 42.67], [4.62, 8.7, 42.66], [1.91, 8.7, 42.67], [0.54, 8.7, 40.76], [1.9, 6.75, 40.76], [4.64, 6.75, 40.77], [3.27, 6.75, 38.86], [4.62, 8.7, 38.86], [1.91, 8.7, 38.86], [0.54, 8.7, 36.96], [1.9, 6.75, 36.96], [4.64, 6.75, 36.96], [3.27, 6.75, 35.07], [4.64, 8.8, 35.07], [1.92, 8.75, 35.0], [0.69, 8.47, 33.09], [1.92, 6.54, 33.11], [4.76, 6.8, 33.45], [3.13, 6.74, 31.24], [5.25, 7.44, 30.98], [2.01, 10.73, 30.26], [0.54, 0.9, 48.19], [1.82, 10.65, 48.37], [4.71, 10.65, 48.38], [3.27, 10.65, 46.54], [4.61, 0.9, 46.44], [1.92, 0.9, 46.44], [0.54, 0.9, 44.54], [1.9, 10.65, 44.58], [4.64, 10.65, 44.58], [3.27, 10.65, 42.67], [4.62, 0.9, 42.66], [1.91, 0.9, 42.67], [0.54, 0.9, 40.76], [1.9, 10.65, 40.76], [4.64, 10.65, 40.77], [3.27, 10.65, 38.86], [4.62, 0.9, 38.86], [1.91, 0.9, 38.86], [0.54, 0.9, 36.96], [1.9, 10.65, 36.96], [4.64, 10.65, 36.96], [3.34, 10.67, 35.04], [4.68, 0.83, 35.05], [1.92, 0.89, 35.11], [0.71, 1.0, 33.16], [2.9, 8.93, 32.31], [5.38, 10.59, 33.04], [3.93, 10.74, 31.3], [4.97, 1.12, 30.97], [2.83, 0.32, 32.77]], "largest_force_eV_per_A": 0.074}, "notes_on_the_results": {"warnings": ["The joined cell has rearranged, moving an atom of F in CaF₂ by 2.3 Å, and another search could end elsewhere.", "The crystals have begun to react or mix, and the values include that. These atoms have lost at least half of their shortest bonds to their own crystal, and are bonded to the other: 1 F of CaF₂ (from Ca to Ga)."]}, "run_times": ["structure search with the learned potential PET-MAD and D3 (202 atoms): 427 s on 16 vCPUs (Intel Xeon).", "r²SCAN+rVV10 potentials and edges of a bulk crystal in our DFT code, 2 runs (3 to 8 atoms): 4 to 9 s each on 16 vCPUs (AMD EPYC, Intel Xeon).", "HSE06 band edges of a bulk crystal in our DFT code, 2 runs (3 to 8 atoms): 5 to 22 s each on 16 vCPUs (AMD EPYC, Intel Xeon).", "r²SCAN+rVV10 relaxation of a slab in our DFT code, 5 runs (90 to 202 atoms): 80 to 1,014 s each on 16 vCPUs (AMD EPYC).", "r²SCAN+rVV10 single point of a slab in our DFT code, 5 runs (90 to 202 atoms): 36 to 284 s each on 16 vCPUs (AMD EPYC, Intel Xeon)."]}